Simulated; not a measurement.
{"formula": "NaEu2Te3", "space_group": "C2/c", "property": "band gap", "method": {"name": "HSE06, without phonons or spin–orbit coupling", "program": "dft", "known_error": "In our tests HSE06 and r²SCAN disagreed on which magnets are half-metals, as on Co₂MnSi and Co₂FeSi, and we have no test of one spin's gap against measurement."}, "notes": ["HSE06 exaggerates a metal's splitting of the spins, and can make a half-metal of one that really has no such gap, or no moments.", "The calculation keeps the crystal's symmetry, so it could miss a gap that needs orbitals or charges to order, or atoms to pair.", "The remaining notes are on the crystal's structure and ground state.", "r²SCAN can make the volume of a compound of divalent Eu 5% too small."], "caution": "The crystal's structure or ground state is in some doubt; see the notes after the results.", "structure": {"cell": {"a": 7.858, "b": 13.649, "c": 7.883, "beta": 109.69}, "sites": [["Na", "4e", 0, 0.5829, 0.25], ["Eu", "4e", 0, 0.2523, 0.25], ["Eu", "4e", 0, 0.9159, 0.25], ["Te", "4c", 0.25, 0.25, 0], ["Te", "8f", 0.2428, 0.0849, 0.5001]], "relaxed_in": "r²SCAN+rVV10", "starting_structure": "a guess, made by putting other elements into another crystal's structure, and relaxing or resizing it with learned potentials"}, "values": {"band_gap_eV": 0.0, "gap_of_one_spin_eV": 2.51}, "ground_state": {"method": "r²SCAN+rVV10", "program": "dft", "energy_above_hull_meV_per_atom": 5, "band_gap_eV": 0.0, "band_gap_with_spin_orbit_eV": 0.0, "magnetic_order": "ferromagnetic"}, "notes_on_the_results": {"notes": ["It is a half-metal in HSE06: the minority spin has a gap of 2.51 eV, with the Fermi level about 0.1 eV above the gap's lower edge.", "In r²SCAN+rVV10 it is a half-metal too.", "The remaining notes are on the crystal's structure and ground state.", "r²SCAN puts europium's filled 4f states too high, which often closes a gap, and then makes its magnetic order unreliable. In that functional the crystal's electrons nearly fill whole bands, so the real one may well be a semiconductor.", "Spin–orbit coupling takes the ground state's density of states at the Fermi level from 1.02 to 1.40 per eV per atom. So large a change may come from a sharp peak, and is then unreliable.", "r²SCAN+rVV10 can choose the wrong magnetic order in a metal."]}, "run_times": {"this_property": ["HSE06 single point with band energies (12 atoms, 36 k-points, bands at 14 k-points, spin-polarised): 3.2 min on 16 vCPUs (Intel Xeon).", "HSE06 single point with band energies (12 atoms, 36 k-points, bands at 14 k-points, spin-polarised): 3.6 min on 32 vCPUs (Intel Xeon).", "PBEsol+U single point, 2 runs (12 atoms, 8 k-points, spin-polarised): 13 s each on 4 vCPUs (Intel Xeon).", "PBEsol+U search for the lowest filling of the orbitals (12 atoms, 8 k-points, spin-polarised, light settings): 83 s on 4 vCPUs (Intel Xeon).", "Together these used 2.9 vCPU-hours."]}}